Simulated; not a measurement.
{"formula": "Ra4SeS3", "space_group": "Cmmm", "property": "orbital make-up of the electronic states", "method": {"name": "r²SCAN+rVV10, with Löwdin's projections of the states", "program": "our DFT code", "known_error": "In our tests on 61 crystals, our DFT code and VASP agreed within 0.05 eV on a centre and 1 point on a share nine times in ten, but another choice of orbitals often changes a share by 10 to 60% of itself, and typically moves a centre by 0.1 eV, or by 0.3 for an early metal's d and 0.7 for a metal's p."}, "notes": ["Our DFT code projects the states on free atoms' orbitals, made orthogonal by Löwdin's method, and our own script averages over energy, so counts and shares are approximate.", "A shell's centre is the mean energy of the middle 80% of its filled states, over all its element's atoms, and its marks are the means around their 10% and 90% points. Its count includes its share of the bonds, so a formally empty shell has one too.", "Energies are from the valence-band top, and states are counted down to −17 eV. A shell may have gaps between its marks, so its centre is a mean and needn't be a level. Weight in a distant band can pull a mark far out, and the centre too.", "The shares of the highest filled and the lowest empty state are means over any states that are degenerate with them. Those within 0.3 eV can differ, since a flatter band nearby can outweigh that state.", "The rest of the states lies in shells that aren't named, such as most elements' outer s, or in no orbital, as between the atoms. Most metals' empty p shells aren't projected on, so their neighbours' counts and shares take in part of that weight.", "The empty d shell of Ra is projected on for the shares, and not for the counts.", "The d shell of Ra is wide enough to take in part of the neighbours' states, so its weight in the filled states can be too high.", "These states are calculated without spin–orbit coupling, which would split Se 4p.", "The remaining notes are on the crystal's structure and ground state.", "Nearly all the compounds of Ra from which the hull is built are copies of like elements' compounds, so a missing competing phase is likelier than usual.", "The gap in r²SCAN+rVV10 is typically 20 to 30% too narrow, by our tests.", "With spin–orbit coupling a gap in r²SCAN+rVV10 is usually too narrow, so it needn't be nearer the real one than the gap without."], "structure": {"cell": {"a": 9.392, "b": 13.282, "c": 4.695}, "sites": [["Ra", "4g", 0.2445, 0, 0], ["Ra", "4j", 0, 0.2473, 0.5], ["Se", "2c", 0.5, 0, 0.5], ["S", "2d", 0, 0, 0.5], ["S", "4e", 0.25, 0.25, 0]], "relaxed_in": "r²SCAN+rVV10", "starting_structure": "a guess, made by putting other elements into another crystal's structure, with its cell estimated from like compounds, by learned potentials and a fit to DFT's volumes"}, "values": {"filled_shells": {"Se 4p": {"electrons_per_atom": 5.5, "centre_eV": -0.57, "lower_mark_eV": -1.5, "upper_mark_eV": -0.2}, "S 3p": {"electrons_per_atom": 5.5, "centre_eV": -0.69, "lower_mark_eV": -1.4, "upper_mark_eV": -0.2}}, "shares_within_0.3_eV_of_the_valence_band_top_percent": {"S 3p": 58, "Se 4p": 28, "Ra 6d": 9, "the rest": 5}, "shares_within_0.3_eV_of_the_conduction_band_bottom_percent": {"Ra 6d": 96, "S 3p": 1, "Se 4p": 1, "the rest": 2}, "shares_of_the_highest_filled_state_percent": {"Se 4p": 61, "S 3p": 33, "Ra 6d": 1, "the rest": 5}, "shares_of_the_lowest_empty_state_percent": {"Ra 6d": 99, "the rest": 1}}, "ground_state": {"method": "r²SCAN+rVV10", "program": "our DFT code", "energy_above_hull_meV_per_atom": 5, "magnetic_order": "none"}, "run_times": {"this_property": ["Our DFT code, r²SCAN+rVV10 single point with density of states, 2 runs (8 atoms, 96 k-points, 768-point k-mesh for the density of states): 39 to 40 s each on 16 vCPUs (Intel Xeon).", "Of these, the runs added for the analysis of the shells (methods run: r²SCAN+rVV10) used 11 vCPU-minutes.", "Of these, the runs added for the analysis of the band edges (methods run: r²SCAN+rVV10) used 10 vCPU-minutes.", "A calculation may also rest on runs that weren't added for it."]}}